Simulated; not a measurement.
{"formula": "RaLaAgTe3", "space_group": "Cmcm", "property": "orbital make-up of the electronic states", "method": {"name": "r²SCAN+rVV10, with Löwdin's projections of the states", "program": "our DFT code", "known_error": "In our tests on 61 crystals, our DFT code and VASP agreed within 0.05 eV on a centre and 1 point on a share nine times in ten, but another choice of orbitals often changes a share by 10 to 60% of itself, and typically moves a centre by 0.1 eV, or by 0.3 for an early metal's d and 0.7 for a metal's p."}, "notes": ["Our DFT code projects the states on free atoms' orbitals, made orthogonal by Löwdin's method, and our own script averages over energy, so counts and shares are approximate.", "A shell's centre is the mean energy of the middle 80% of its filled states, over all its element's atoms, and its marks are the means around their 10% and 90% points. Its count includes its share of the bonds, so a formally empty shell has one too.", "Energies are from the valence-band top, and states are counted down to −12 eV, or −17 for La 5d, Te 5s and Te 5p. A shell may have gaps between its marks, so its centre is a mean and needn't be a level. Weight in a distant band can pull a mark far out, and the centre too.", "The shares of the highest filled and the lowest empty state are means over any states that are degenerate with them. Those within 0.3 eV can differ, since a flatter band nearby can outweigh that state.", "The rest of the states lies in shells that aren't named, such as most elements' outer s, or in no orbital, as between the atoms. Most metals' empty p shells aren't projected on, so their neighbours' counts and shares take in part of that weight.", "The empty d shell of Ra is projected on for the shares, and not for the counts.", "The d shells of Ra and La are wide enough to take in part of the neighbours' states, so their weight in the filled states can be too high.", "The f shell of La is empty in the free atom, so its count is mixed in from other states, and its weight in the filled states depends much on the projection.", "These states are calculated without spin–orbit coupling, which would split Te 5p.", "The remaining notes are on the crystal's structure and ground state.", "Nearly all the compounds of Ra from which the hull is built are copies of like elements' compounds, so a missing competing phase is likelier than usual.", "r²SCAN+rVV10 puts Cu's and Ag's filled d levels too high, so such a compound's gap is typically 0.6 to 1.1 eV too narrow, and can close.", "With spin–orbit coupling a gap in r²SCAN+rVV10 is usually too narrow, so it needn't be nearer the real one than the gap without."], "values": {"filled_shells": {"Ag 4d": {"electrons_per_atom": 9.9, "centre_eV": -3.98, "lower_mark_eV": -4.3, "upper_mark_eV": -2.4}, "La 5d": {"electrons_per_atom": 1.9, "centre_eV": null, "lower_mark_eV": null, "upper_mark_eV": -1.0}, "La 4f": {"electrons_per_atom": 0.2, "centre_eV": -1.02, "lower_mark_eV": -3.5, "upper_mark_eV": -0.3}, "Te 5s": {"electrons_per_atom": 1.8, "centre_eV": -10.26, "lower_mark_eV": -11.3, "upper_mark_eV": -9.0}, "Te 5p": {"electrons_per_atom": 4.9, "centre_eV": -1.81, "lower_mark_eV": -3.8, "upper_mark_eV": -0.6}}, "shares_within_0.3_eV_of_the_valence_band_top_percent": {"Te 5p": 79, "Ag 4d": 9, "La 4f": 6, "La 5d": 3, "Ra 6d": 2, "the rest": 2}, "shares_within_0.3_eV_of_the_conduction_band_bottom_percent": {"La 5d": 56, "Ra 6d": 28, "Te 5p": 6, "La 4f": 2, "Ag 4d": 1, "the rest": 6}, "shares_of_the_highest_filled_state_percent": {"Te 5p": 82, "Ag 4d": 9, "La 4f": 7, "the rest": 2}, "shares_of_the_lowest_empty_state_percent": {"La 5d": 55, "Ra 6d": 32, "Te 5p": 4, "Ag 4d": 2, "the rest": 6}}, "structure": {"cell": {"a": 4.659, "b": 15.306, "c": 11.846}, "sites": [["Ag", "4c", 0, 0.4688, 0.25], ["Ra", "4c", 0, 0.7513, 0.25], ["La", "4a", 0, 0, 0], ["Te", "4c", 0, 0.0766, 0.25], ["Te", "8f", 0, 0.3596, 0.0584]], "relaxed_in": "r²SCAN+rVV10", "starting_structure": "a guess, made by putting other elements into another crystal's structure, with its cell estimated from like compounds, by learned potentials and a fit to DFT's volumes"}, "ground_state": {"method": "r²SCAN+rVV10", "program": "our DFT code", "energy_above_hull_meV_per_atom": 0, "magnetic_order": "none"}, "notes_on_the_results": {"notes": ["Part of La 5d lies far down, among the s bands, which pull its lower mark down to −8.9 eV, and can pull its centre too, which comes out at −2.59 eV, so neither is given as a value."]}, "run_times": {"this_property": ["Our DFT code, r²SCAN+rVV10 single point with density of states, 2 runs (12 atoms, 108 k-points, 845-point k-mesh for the density of states): 1.7 to 2.0 min each on 16 vCPUs (Intel Xeon).", "Of these, the runs added for the analysis of the shells (methods run: r²SCAN+rVV10) used 28 vCPU-minutes.", "Of these, the runs added for the analysis of the band edges (methods run: r²SCAN+rVV10) used 32 vCPU-minutes.", "A calculation may also rest on runs that weren't added for it."]}}